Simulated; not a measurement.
{"property": "local vibrational modes of a defect", "host": "α-Al₂O₃", "formula": "Al2O3", "defect": "Ca on a site of Al paired with an interstitial H", "symbol": "Ca_Al–H_i", "charge": "+1", "space_group_of_the_host": "R-3c", "series": ["Local modes of an interstitial H paired with another defect, in α-Al₂O₃", "Local modes of Ca_Al–H_i in α-Al₂O₃, by charge", "Local modes of Ca_Al–H_i(+1) across hosts"], "method": "Every value is calculated by DFT, and not measured, in the plane-wave PAW program VASP 6.6.1, and is in the meta-GGA r²SCAN unless it's under another method's name. The cell has 80 sites, on the lattice of r²SCAN in our DFT code, with one mean-value k-point, a cutoff of 500 eV and the PAW files Al, Ca_sv_GW, H_GW and O_GW_new. Its charge has a uniform background, and its forces no correction for that. Each run began with a rough one in PBEsol, from neutral atoms, whose mismatch in charge can set off a BRMIX warning there. The form and spin that it starts from were the lowest at this charge in HSE06, in a search of many sites, shapes and spins in our DFT code, on an earlier build, in which this charge is stable for some Fermi levels. That leaves out states whose carrier spreads into the host's bands. Such a search misses a lower form in about 4% of cases. r²SCAN relaxed that start, and moved the light atom (H#1) by ±0.02 Å along three axes. The other force constants began as the perfect supercell's in r²SCAN, with guessed springs for new bonds. Those that a local mode needs were then calculated, by further moves along it, until at least 95% of it lay along calculated moves. That analysis is by our own code. To compare methods, the screened hybrid HSE06 and the GGAs PBEsol and RPBE were each set to relax the defect in that cell, and to move it there along the highest of those modes, up to three (only the highest of a degenerate set), allowing for a small change in their shape. All keep that one lattice. Each method's own would change its values. A stretch's anharmonic levels solve Schrödinger's equation on r²SCAN's curve along that mode alone. That leaves out its coupling to bends, rotation and the neighbours' own motion, which matters most for H between two atoms or in a strong hydrogen bond. There is no dispersion term, spin–orbit coupling, temperature or zero-point expansion of the lattice.", "lab_check": "For modes of H, r²SCAN passed a check against 43 measured lines, mostly stretches, in Si, Ge, III–V and II–VI compounds and oxides. Taking the anharmonic fundamental where one is given, it was 3.3% off on average and 12% at worst, and its changes between defects in one host were 15% off, with the right sign in all 61 that were over 3%. Ten of those stretches have only a harmonic value, which was 5% too high on average. With the same anharmonic shifts, HSE06 was about 4% off (mostly too high), PBEsol 6% (mostly too low) and RPBE 3%. Over both H and heavier atoms, 45 isotope shifts were 4.6% off. Most of the measured lines were read in abstracts, reviews and tables, and no mode in a gap of the host's bands was among them.", "known_error": "In 95 defects in oxides, nitrides and other crystals with wide gaps, a cell of about twice this size changed local modes by 0.5% on average and 2.6% at most, but for one that relaxed otherwise. A 2×2×2 k-mesh changed those of about 120 defects by 0.2% on average and 3% at most. Harder PAW files at 950 eV changed 115 defects' modes by 0.5% on average and 7% at most. Moving every atom changed three defects' by at most 0.2%. A mode near a band's edge can count as local in one cell and not in another, and one can be missed if it's weakly localised, above all in a gap, or if it lies mostly on a displaced neighbour. Under 1,000 cm⁻¹ HSE06's values, which come from its forces, are now and then rough. ", "definitions": "A local mode here lies outside the perfect crystal's phonon bands (over 1% above their top, or in a gap and 2.5% clear of them), and has at least 30% of its kinetic energy on the light atoms and their neighbours. The defect's other atoms may have modes of their own, which are given apart, and only where they were calculated and lie over 2% above the bands. The point group is that of the atoms within about 3 Å of the defect, to 0.05 Å. Modes that it makes degenerate are given as one, at their mean, since the cell's shape and its k-points can split them, and can lower the point group too. Wavenumbers are harmonic unless they're called anharmonic, and are for each element's commonest isotope. Whether a mode shows in infrared absorption or Raman scattering isn't calculated. A light atom's force constants and own wavenumbers are with every other atom held, along its three principal axes, and aren't lines of a spectrum. Its quartiles are those of the wavenumbers among which its kinetic energy along that axis is shared once all atoms move. Inside the host's bands these are rough, since they rest mostly on the perfect crystal's force constants, and are no sharp lines. A small v is a vacancy.", "structure_in_r²SCAN": {"shape": "One H lies between the sites, with 1 O at 0.99 Å. One Ca lies 0.51 Å from a 6-fold site of Al, with 8 O at 2.06 to 2.89 Å and 1 H at 2.14 Å. Those two atoms are 2.14 Å apart.", "point_group": "C1", "atoms_Å": {"H#1": "0.000 0.000 0.000", "O#2": "0.573 0.280 -0.762", "Ca#3": "-0.205 1.894 0.969", "O#4": "-1.153 0.061 1.309", "O#5": "-0.924 5.812 1.233", "O#6": "-1.104 3.691 1.416"}, "largest_force_left_eV/Å": 0.009}, "electrons_in_r²SCAN": {"net_spin_μB": 1, "moments_in_the_atoms'_spheres_μB": {"O#5": 0.43, "O#6": 0.32}, "least_gap_within_one_spin_at_the_k_point_eV": 0.71, "energies_of_other_net_spins_above_it_unrelaxed_eV": {"3 μB": 7.93}}, "top_of_the_host's_phonon_bands_in_r²SCAN": "877 cm⁻¹, from the force constants of a perfect cell of 190 sites. Those lack the long-range field of the longest longitudinal optical waves, which may lie higher, or in a gap. Without that field a gap among the optical bands can also close, and a mode in it then isn't listed.", "local_modes": [{"r²SCAN_wavenumber_cm⁻¹": 3157, "degeneracy": 1, "lies": "260% above the host's phonon bands", "motion": "It mainly stretches O#2–H#1.", "shares_of_its_kinetic_energy": {"H#1": 0.94, "O#2": 0.06}, "moves_for_a_longest_of_1": {"H#1": "-0.56 -0.27 0.78", "O#2": "0.04 0.02 -0.05"}, "changes_of_bonds_with_those_moves": {"H#1–O#2": 1.06, "H#1–Ca#3": -0.17}, "direction_of_H#1's_move": "38° from the c axis", "isotopes_in_r²SCAN": [{"change": "D in place of H at H#1", "wavenumber_cm⁻¹": 2303, "shift_cm⁻¹": -854.0, "ratio_of_H's_to_D's": 1.371}, {"change": "¹⁸O in place of ¹⁶O at O#2", "wavenumber_cm⁻¹": 3146, "shift_cm⁻¹": -10.8}], "anharmonic_in_r²SCAN": {"fundamental_cm⁻¹": "not given, as the stretch pulls on the neighbours too hard for one coordinate to describe it, which makes its harmonic value rough too", "change_in_O#2–H#1_in_Å_and_energy_in_eV": ["-0.270 2.888", "-0.135 0.466", "0.000 0.000", "0.135 0.219", "0.270 0.607", "0.405 0.942", "0.540 1.154", "0.675 1.261"]}, "by_method_cm⁻¹": {"r²SCAN": 3157, "HSE06": 3256, "PBEsol": 2823, "RPBE": 3007}, "methods'_range_as_%_of_their_mean": 14.1}, {"r²SCAN_wavenumber_cm⁻¹": 1382, "degeneracy": 1, "lies": "58% above the host's phonon bands", "motion": "H#1 moves across its bond to O#2: a bend, or wag.", "shares_of_its_kinetic_energy": {"H#1": 0.97}, "moves_for_a_longest_of_1": {"H#1": "-0.29 -0.82 -0.50"}, "changes_of_bonds_with_those_moves": {"H#1–Ca#3": 0.93}, "direction_of_H#1's_move": "60° from the c axis", "isotopes_in_r²SCAN": [{"change": "D in place of H at H#1", "wavenumber_cm⁻¹": 996, "shift_cm⁻¹": -385.9, "ratio_of_H's_to_D's": 1.387}], "by_method_cm⁻¹": {"r²SCAN": 1382, "HSE06": 1383, "PBEsol": 1386, "RPBE": 1371}, "methods'_range_as_%_of_their_mean": 1.1}, {"r²SCAN_wavenumber_cm⁻¹": 1026, "degeneracy": 1, "lies": "17% above the host's phonon bands", "motion": "H#1 moves across its bond to O#2: a bend, or wag.", "shares_of_its_kinetic_energy": {"H#1": 0.82, "O#2": 0.08}, "moves_for_a_longest_of_1": {"H#1": "0.77 -0.52 0.38", "O#2": "-0.06 0.03 -0.03"}, "changes_of_bonds_with_those_moves": {"H#1–Ca#3": 0.37}, "direction_of_H#1's_move": "68° from the c axis", "isotopes_in_r²SCAN": [{"change": "D in place of H at H#1", "no_value": "It then mixes with other modes, or no longer counts as local."}, {"change": "¹⁸O in place of ¹⁶O at O#2", "wavenumber_cm⁻¹": 1022, "shift_cm⁻¹": -4.5}], "by_method_cm⁻¹": {"r²SCAN": 1026, "HSE06": 1024, "PBEsol": 1033, "RPBE": 1018}, "methods'_range_as_%_of_their_mean": 1.4}], "light_atoms_in_r²SCAN": [{"atom": "H#1", "neighbours_Å": {"O#2": 0.994, "Ca#3": 2.138}, "angle_between_them_°": 99, "nearest_N_O_or_F_that_it_faces": "O#4, at 1.75 Å from it and 2.70 Å from O#2, with an angle of 161° at the H", "principal_axes": [{"axis": "-0.56 -0.27 0.78", "force_constant_eV/Å²": 34.7, "own_wavenumber_cm⁻¹": 3058, "quartiles_cm⁻¹": [3160, 3160, 3160]}, {"axis": "0.29 0.82 0.49", "force_constant_eV/Å²": 6.89, "own_wavenumber_cm⁻¹": 1363, "quartiles_cm⁻¹": [1380, 1380, 1380]}, {"axis": "-0.78 0.50 -0.38", "force_constant_eV/Å²": 3.44, "own_wavenumber_cm⁻¹": 964, "quartiles_cm⁻¹": [1030, 1030, 1030]}], "harmonic_zero_point_energy_saved_by_D_meV": 95}], "bonds_by_method_Å": {"H#1–O#2": {"r²SCAN": 0.994, "HSE06": 0.989, "PBEsol": 1.022, "RPBE": 1.004}, "H#1···O#4": {"r²SCAN": 1.745, "HSE06": 1.746, "PBEsol": 1.667, "RPBE": 1.707}}, "host_crystal": {"primitive_cell_Å": ["-4.7596 0.0000 0.0000", "2.3798 -4.1219 0.0000", "-2.3798 1.3740 4.3321"], "supercell_matrices": {"80 sites": [[-2, -2, 0], [-2, 0, 0], [0, 0, -2]]}}, "run_times": ["r²SCAN relaxation, force constants and local modes, in VASP, in the small cell (81 atoms): 3,470 s on 16 vCPUs (AMD EPYC).", "HSE06 relaxation and displacements, in VASP, in the small cell (81 atoms): 2,313 s on 32 vCPUs (Intel Xeon).", "PBEsol relaxation and displacements, in VASP, in the small cell (81 atoms): 1,077 s on 16 vCPUs (AMD EPYC).", "RPBE relaxation and displacements, in VASP, in the small cell (81 atoms): 624 s on 16 vCPUs (AMD EPYC).", "r²SCAN single point at another spin, in VASP, in the small cell (81 atoms): 162 s on 16 vCPUs (AMD EPYC)."]}